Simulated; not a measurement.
{"formula": "In2O(AsO4)", "space_group": "P-1", "property": "orbital make-up of the electronic states", "method": {"name": "r²SCAN, with Löwdin's projections of the states", "program": "our DFT code", "known_error": "In our tests on 61 crystals, our DFT code and VASP agreed within 0.05 eV on a centre and 1 point on a share nine times in ten, but another choice of orbitals often changes a share by 10 to 60% of itself, and typically moves a centre by 0.1 eV, or by 0.3 for an early metal's d and 0.7 for a metal's p."}, "notes": ["Our DFT code projects the states on free atoms' orbitals, made orthogonal by Löwdin's method, and our own script averages over energy, so counts and shares are approximate.", "A shell's centre is the mean energy of the middle 80% of its filled states, over all its element's atoms, and its marks are the means around their 10% and 90% points. Its count includes its share of the bonds, so a formally empty shell has one too.", "What a shell has below the lowest energy that is counted, as in the 2s bands of N, O and F, is left out, so its count can be short.", "Energies are from the valence-band top, and states are counted down to −12 eV, or −17 for In 5s and As 4s. A shell may have gaps between its marks, so its centre is a mean and needn't be a level. Weight in a distant band can pull a mark far out, and the centre too.", "The shares of the highest filled and the lowest empty state are means over any states that are degenerate with them. Those within 0.3 eV can differ, since a flatter band nearby can outweigh that state.", "The rest of the states lies in shells that aren't named, such as most elements' outer s, or in no orbital, as between the atoms.", "These states are calculated without spin–orbit coupling, which would split In 5p.", "The remaining notes are on the crystal's structure and ground state.", "The gap of an oxide of Zn, Cd, In or tetravalent Sn in r²SCAN is often half the real one."], "values": {"filled_shells": {"In 5s": {"electrons_per_atom": 0.7, "centre_eV": -4.62, "lower_mark_eV": -7.6, "upper_mark_eV": -0.2}, "In 5p": {"electrons_per_atom": 0.8, "centre_eV": -3.63, "lower_mark_eV": -6.8, "upper_mark_eV": -0.3}, "As 4s": {"electrons_per_atom": 0.6, "centre_eV": -9.62, "lower_mark_eV": -11.2, "upper_mark_eV": -8.4}, "As 4p": {"electrons_per_atom": 1.2, "centre_eV": -5.97, "lower_mark_eV": -7.0, "upper_mark_eV": -3.9}, "O 2p": {"electrons_per_atom": 4.9, "centre_eV": -3.48, "lower_mark_eV": -6.7, "upper_mark_eV": -1.7}}, "shares_within_0.3_eV_of_the_valence_band_top_percent": {"O 2p": 39, "In 5p": 29, "In 5s": 27, "the rest": 5}, "shares_within_0.3_eV_of_the_conduction_band_bottom_percent": {"In 5s": 53, "O 2p": 17, "In 5p": 7, "As 4s": 5, "As 4p": 3, "the rest": 16}, "shares_of_the_highest_filled_state_percent": {"In 5p": 36, "O 2p": 35, "In 5s": 24, "As 4p": 1, "the rest": 4}, "shares_of_the_lowest_empty_state_percent": {"In 5s": 56, "O 2p": 15, "In 5p": 4, "As 4p": 4, "As 4s": 3, "the rest": 17}}, "structure": {"cell": {"a": 5.326, "b": 6.494, "c": 6.962, "alpha": 107.34, "beta": 109.08, "gamma": 95.24}, "sites": [["In", "2i", 0.0642, 0.2852, 0.0115], ["In", "2i", 0.3373, 0.8735, 0.7398], ["As", "2i", 0.3359, 0.3201, 0.6011], ["O", "2i", 0.0846, 0.3081, 0.3714], ["O", "2i", 0.1981, 0.1679, 0.7168], ["O", "2i", 0.2557, 0.9842, 0.038], ["O", "2i", 0.3954, 0.7726, 0.4395], ["O", "2i", 0.4597, 0.5787, 0.7874]], "relaxed_in": "r²SCAN", "starting_structure": "a guess, made by putting other elements into another crystal's structure, and relaxing or resizing it with learned potentials"}, "ground_state": {"method": "r²SCAN", "program": "our DFT code", "energy_above_hull_meV_per_atom": 62, "magnetic_order": "none"}, "run_times": {"this_property": ["Our DFT code, r²SCAN single point with density of states (16 atoms, 80 k-points, 891-point k-mesh for the density of states): 39 s on 16 vCPUs (AMD EPYC)."]}}